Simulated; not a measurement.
{"property": "how strain changes a point defect's energies", "host": "β-Ga2O3", "formula": "Ga2O3", "defect": "Fe on a site of Ga paired with Zn on a site of Ga", "symbol": "Fe_Ga–Zn_Ga", "method": "Plane-wave PAW DFT, in a supercell of 170 sites with one k-point away from Γ, Gaussian smearing of 0.01 eV and no symmetry, at 0 K and without vibrations, dispersion or spin–orbit coupling. Each charge starts from its own lowest site, structure and spin, which a search of many sites, rebonded shapes and random moves had found in r²SCAN and HSE06, without strain and with an older build. HSE06 relaxed the atoms to 0.005 eV/Å without strain, and to 0.01 at each strain of the series. DD-r²SCAN and r²SCAN each moved the atoms again, without strain. Each method has its own lattice and elastic constants, and its cutoff's middle is 510 eV in HSE06, 570 eV in DD-r²SCAN and 570 eV in r²SCAN. DD-r²SCAN is a dielectric-dependent global hybrid on r²SCAN, whose 26.5% of exact exchange is the inverse of r²SCAN's optical permittivity. G₀W₀ gives only the slope of the host's gap, on r²SCAN's orbitals and lattice and among 4×2×2 k-points, and warned that its gap or screening isn't converged. Each relaxed cell was searched for lower electronic states, with an open shell's net spin held. A strained one starts from the unstrained structure and magnetic order, so another form may come lower under strain. Dipoles come from the stress less the perfect supercell's, averaged over the defect's own symmetry. Charged formation energies have Kumagai and Oba's correction, with r²SCAN's static permittivity and its slope in the strain. Their dipoles take the band edge's own slope, in place of the program's estimated offset.", "known_error": "Against measurements, and as a share of their mean size, HSE06 missed the volumes of 12 dopants in Si, Ge, GaAs and diamond by 20% on average, the pressure shifts of 16 levels in Si, Ge, GaAs and InP by 19%, and the traceless dipoles of 6 defects in Si and diamond by 26%, with every clear sign right. Most of those levels' shifts are largely the band's own. No other host was checked, and so no oxide or nitride.", "definitions": "Strain and stress are positive in tension. The conventional cell's a lies along x and its b in the plane of x and y, and tensors are listed as xx, yy, zz, yz, xz and xy. The elastic dipole is minus the formation energy's slope in the strain, with the atoms' chemical potentials fixed. The relaxation volume is that energy's slope in the pressure, where 1 Å³ is 6.24 meV/GPa. It's the crystal's change of volume at a fixed number of sites. An atom's listed neighbours are only its nearest, and may leave out bonds that are over about a tenth longer. A charged defect's values depend on where its electrons go, and have the Fermi level tied to the valence band's top unless they name the conduction band. Where a strain splits either edge, dipoles and slopes take its mean, while the series takes the highest valence state and the lowest conduction one. Under biaxial strain the crystal is a film on the named plane with a free face, and under uniaxial stress a bar along the named direction with free sides, both by linear elasticity. The values hold only for the printed form and its copies under the host's symmetry. Any form on an unlike site or along an unlike bond wasn't strained, though it can lie close in energy and have slopes of the other sign.", "notes": ["At the charge +1: Another spin lay close in the search, so the spin is uncertain.", "By the search it can also take the charge +2, at which it wasn't strained.", "All the methods share a supercell and k-point that needn't have the host's symmetry. Where an unpaired electron has nearly equal orbitals to choose from, that can pick one or turn the dipole."], "host_crystal": {"space_group": "C2/m", "a_b_c_Å": {"HSE06": [12.279, 3.042, 5.808], "DD-r²SCAN": [12.163, 3.017, 5.77], "r²SCAN": [12.256, 3.04, 5.809]}, "β_in_HSE06_degrees": 103.8, "volume_per_atom_Å3": {"HSE06": 10.53, "DD-r²SCAN": 10.28, "r²SCAN": 10.51}, "bulk_modulus_GPa": {"HSE06": 181, "DD-r²SCAN": 197, "r²SCAN": 181}, "elastic_constants_in_HSE06_GPa": {"C11": 246, "C12": 127, "C13": 135, "C15": -19, "C22": 357, "C23": 81, "C25": 14, "C33": 358, "C35": 8, "C44": 52, "C46": 18, "C55": 76, "C66": 99}, "band_gap_eV": {"HSE06": 4.19, "DD-r²SCAN": 5.74, "r²SCAN": 3.02}, "gap_under_pressure_meV_per_GPa": {"HSE06": 46.3, "DD-r²SCAN": 44.7, "r²SCAN": 45.0, "G₀W₀": 53.8}, "dipole_to_add_per_unit_charge_for_the_conduction_band_in_HSE06_eV": [8.4, 7.8, 9.0, 0.0, -0.6, 0.0]}, "states": [{"charge": 1, "net_spin_μB": 3, "structure_in_HSE06": {"point_group_within_0.04_Å": "1", "in_words": "One Zn has 3 O at 1.89 to 1.92 Å and 1 O at 2.07 Å, and lies on a site of Ga, which in the perfect crystal has 4 neighbours at a mean 1.84 Å. One Fe has 6 O at 1.71 to 2.00 Å, and lies on a site of Ga, which in the perfect crystal has 6 neighbours at a mean 2.00 Å. The largest moments, in μB, are 2.68 on Fe and 0.23 on O.", "nearest_atoms_Å": ["Zn -0.07 -0.75 -1.54", "Fe 0.07 0.75 1.54", "O 0.35 -0.56 0.48", "O 0.36 2.14 0.42", "O -1.76 0.77 1.24", "O -1.08 -2.33 -1.67", "O -1.12 0.81 -1.70", "O 1.88 0.77 2.13", "O 1.37 -0.76 -2.81", "O -0.10 -0.66 2.91", "O -0.10 2.21 2.90"]}, "Bader_charges_and_volumes_in_HSE06": "Zn +1.36 e and 10.1 Å³; Fe +2.03 e and 6.4 Å³; the perfect host's Ga +2.01 e and 7.7 Å³; the perfect host's O -1.34 e and 12.4 Å³", "elastic_dipole_eV": {"HSE06": [-2.0, -0.9, 0.7, 0.6, -0.9, 0.0], "DD-r²SCAN": [-1.7, -0.7, 1.1, 0.7, -0.7, 0.0], "r²SCAN": [-2.5, -1.7, -0.2, 0.5, -0.8, 0.0]}, "relaxation_volume_Å3": {"HSE06": -0.9, "DD-r²SCAN": -0.6, "r²SCAN": -1.5}, "relaxation_volume_with_the_Fermi_level_at_the_conduction_band_Å3": {"HSE06": 6.5, "DD-r²SCAN": 6.6, "r²SCAN": 5.7}, "slopes_of_the_formation_energy": {"meV_per_%_of_biaxial_strain": {"(0 0 1)": {"HSE06": 35, "DD-r²SCAN": 32, "r²SCAN": 42}}, "meV_per_%_of_strain_under_uniaxial_stress": {"[1 0 0]": {"HSE06": 23, "DD-r²SCAN": 21, "r²SCAN": 22}}}}, {"charge": 0, "net_spin_μB": 4, "structure_in_HSE06": {"point_group_within_0.04_Å": "1", "in_words": "One Zn has 4 O at 1.90 to 2.03 Å, and lies on a site of Ga, which in the perfect crystal has 4 neighbours at a mean 1.84 Å. One Fe has 1 O at 1.74 Å and 5 O at 1.92 to 2.13 Å, and lies on a site of Ga, which in the perfect crystal has 6 neighbours at a mean 2.00 Å. The largest moments, in μB, are 3.51 on Fe and 0.15 on O.", "nearest_atoms_Å": ["Zn -0.07 0.75 -1.51", "Fe 0.07 -0.75 1.51", "O 0.37 0.62 0.47", "O -1.08 2.34 -1.71", "O -1.10 -0.82 -1.74", "O -1.82 -0.75 1.18", "O 1.37 0.78 -2.81", "O -0.09 -2.17 2.86", "O 0.41 -2.27 0.33", "O 1.95 -0.74 2.17", "O -0.09 0.81 2.96"]}, "Bader_charges_and_volumes_in_HSE06": "Zn +1.36 e and 10.1 Å³; Fe +2.02 e and 6.9 Å³", "elastic_dipole_eV": {"HSE06": [1.6, 1.2, 2.4, 2.4, -0.6, 0.5], "DD-r²SCAN": [2.3, 1.4, 2.8, 2.1, -0.3, 0.4], "r²SCAN": [1.6, 0.9, 2.0, 2.3, -0.4, 0.5]}, "relaxation_volume_Å3": {"HSE06": 1.5, "DD-r²SCAN": 1.8, "r²SCAN": 1.3}, "slopes_of_the_formation_energy": {"meV_per_%_of_biaxial_strain": {"(0 0 1)": {"HSE06": -13, "DD-r²SCAN": -19, "r²SCAN": -12}}, "meV_per_%_of_strain_under_uniaxial_stress": {"[1 0 0]": {"HSE06": -3, "DD-r²SCAN": -9, "r²SCAN": -5}}}}, {"charge": -1, "net_spin_μB": 5, "structure_in_HSE06": {"point_group_within_0.04_Å": "1", "in_words": "One Zn has 4 O at 1.92 to 1.96 Å, and lies on a site of Ga, which in the perfect crystal has 4 neighbours at a mean 1.84 Å. One Fe has 6 O at 1.88 to 2.17 Å, and lies on a site of Ga, which in the perfect crystal has 6 neighbours at a mean 2.00 Å. The largest moments, in μB, are 4.22 on Fe, 0.20 on O, 0.13 on O and 0.10 on O.", "nearest_atoms_Å": ["Zn -0.06 0.75 -1.45", "Fe 0.07 -0.75 1.46", "O 0.43 0.77 0.41", "O -1.11 2.33 -1.75", "O -1.11 -0.84 -1.73", "O 1.35 0.75 -2.81", "O -1.89 -0.78 1.17", "O 0.41 -2.33 0.33", "O 1.99 -0.79 2.23", "O -0.09 0.77 2.96", "O -0.09 -2.33 2.94"]}, "Bader_charges_and_volumes_in_HSE06": "Zn +1.34 e and 10.0 Å³; Fe +1.95 e and 7.6 Å³", "elastic_dipole_eV": {"HSE06": [5.5, 5.5, 5.4, 0.0, -0.4, 0.0], "DD-r²SCAN": [5.9, 5.8, 5.9, 0.0, -0.5, 0.0], "r²SCAN": [5.6, 5.4, 5.0, 0.0, -0.2, 0.0]}, "relaxation_volume_Å3": {"HSE06": 4.8, "DD-r²SCAN": 4.8, "r²SCAN": 4.8}, "relaxation_volume_with_the_Fermi_level_at_the_conduction_band_Å3": {"HSE06": -2.6, "DD-r²SCAN": -2.4, "r²SCAN": -2.4}, "slopes_of_the_formation_energy": {"meV_per_%_of_biaxial_strain": {"(0 0 1)": {"HSE06": -77, "DD-r²SCAN": -80, "r²SCAN": -79}}, "meV_per_%_of_strain_under_uniaxial_stress": {"[1 0 0]": {"HSE06": -20, "DD-r²SCAN": -21, "r²SCAN": -23}}}}], "levels": [{"transition": "(+1/0)", "above_the_valence_band_eV": {"HSE06": 0.65, "DD-r²SCAN": 0.95, "r²SCAN": 0.57}, "growth_of_its_distance_from_the_valence_band_meV_per_GPa": {"HSE06": 15, "DD-r²SCAN": 14, "r²SCAN": 18}, "growth_of_its_distance_from_the_conduction_band_meV_per_GPa": {"HSE06": 31, "DD-r²SCAN": 30, "r²SCAN": 27}}, {"transition": "(0/-1)", "above_the_valence_band_eV": {"HSE06": 1.29, "DD-r²SCAN": 1.65, "r²SCAN": 1.12}, "growth_of_its_distance_from_the_valence_band_meV_per_GPa": {"HSE06": 21, "DD-r²SCAN": 19, "r²SCAN": 21}, "growth_of_its_distance_from_the_conduction_band_meV_per_GPa": {"HSE06": 26, "DD-r²SCAN": 26, "r²SCAN": 24}}], "agreement_of_the_methods": "Each of the defect's volumes and slopes has 3 methods. Of the 15 that aren't close to zero, they agree on every sign, and their range is a median 13% of the largest size. They agree on the order of the charges' volumes.", "series_in_HSE06": {"hydrostatic_pressure": {"volume_change_%": [-1.5, 0.0, 1.5], "pressure_GPa": [2.8, 0.0, -2.63], "band_gap_eV": [4.316, 4.19, 4.065], "charge_+1": {"change_in_formation_energy_meV": [-16, 0, 11], "the_same_at_the_conduction_band_meV": [110, 0, -114], "mean_distance_from_Zn_to_its_4_nearest_O_Å": [1.931, 1.942, 1.953], "mean_distance_from_Fe_to_its_4_nearest_O_Å": [1.816, 1.821, 1.827]}, "charge_0": {"change_in_formation_energy_meV": [25, 0, -27], "mean_distance_from_Zn_to_its_4_nearest_O_Å": [1.931, 1.941, 1.952], "mean_distance_from_Fe_to_its_2_nearest_O_Å": [1.824, 1.831, 1.838]}, "charge_-1": {"change_in_formation_energy_meV": [82, 0, -82], "mean_distance_from_Zn_to_its_4_nearest_O_Å": [1.923, 1.933, 1.943], "mean_distance_from_Fe_to_its_4_nearest_O_Å": [1.966, 1.973, 1.981]}, "(+1/0)_above_the_valence_band_eV": [0.692, 0.651, 0.614], "(0/-1)_above_the_valence_band_eV": [1.344, 1.287, 1.232]}, "biaxial_strain_on_(0 0 1)": {"strain_%": [-2.0, -1.0, 0.0, 1.0, 2.0], "stress_GPa": [-7.17, -3.62, 0.0, 3.62, 7.17], "volume_change_per_unit_strain": 1.39, "band_gap_eV": [4.386, 4.293, 4.19, 4.038, 3.861], "rise_of_the_valence_top_beyond_its_mean_slope_meV": [-2, -1, 0, 41, 98], "charge_+1": {"change_in_formation_energy_meV": [-88, -40, 0, 71, 149], "the_same_at_the_conduction_band_meV": [108, 63, 0, -81, -180], "mean_distance_from_Zn_to_its_4_nearest_O_Å": [1.925, 1.933, 1.942, 1.95, 1.959], "mean_distance_from_Fe_to_its_4_nearest_O_Å": [1.811, 1.816, 1.821, 1.827, 1.833]}, "charge_0": {"change_in_formation_energy_meV": [13, 10, 0, -16, -38], "mean_distance_from_Zn_to_its_4_nearest_O_Å": [1.925, 1.933, 1.941, 1.95, 1.958], "mean_distance_from_Fe_to_its_2_nearest_O_Å": [1.817, 1.824, 1.831, 1.839, 1.848]}, "charge_-1": {"change_in_formation_energy_meV": [141, 74, 0, -122, -264], "mean_distance_from_Zn_to_its_4_nearest_O_Å": [1.918, 1.925, 1.933, 1.942, 1.951], "mean_distance_from_Fe_to_its_4_nearest_O_Å": [1.963, 1.967, 1.973, 1.981, 1.989]}, "(+1/0)_above_the_valence_band_eV": [0.753, 0.701, 0.651, 0.564, 0.464], "(0/-1)_above_the_valence_band_eV": [1.415, 1.352, 1.287, 1.182, 1.061]}, "uniaxial_stress_along_[1 0 0]": {"strain_%": [-1.0, 0.0, 1.0], "stress_GPa": [-1.6, 0.0, 1.59], "volume_change_per_unit_strain": 0.39, "band_gap_eV": [4.221, 4.19, 4.157], "charge_+1": {"change_in_formation_energy_meV": [-24, 0, 25], "the_same_at_the_conduction_band_meV": [7, 0, -8], "mean_distance_from_Zn_to_its_4_nearest_O_Å": [1.94, 1.942, 1.944], "mean_distance_from_Fe_to_its_4_nearest_O_Å": [1.817, 1.821, 1.826]}, "charge_0": {"change_in_formation_energy_meV": [-1, 0, -9], "mean_distance_from_Zn_to_its_4_nearest_O_Å": [1.939, 1.941, 1.942], "mean_distance_from_Fe_to_its_2_nearest_O_Å": [1.822, 1.831, 1.846]}, "charge_-1": {"change_in_formation_energy_meV": [21, 0, -23], "mean_distance_from_Zn_to_its_4_nearest_O_Å": [1.931, 1.933, 1.935], "mean_distance_from_Fe_to_its_4_nearest_O_Å": [1.97, 1.973, 1.977]}, "(+1/0)_above_the_valence_band_eV": [0.674, 0.651, 0.617], "(0/-1)_above_the_valence_band_eV": [1.309, 1.287, 1.274]}}, "run_times": ["HSE06 relaxation and search for lower states of the perfect supercell, in the DFT code (170 atoms): 29 s on one H200.", "HSE06 relaxation and search for lower states, in the DFT code, 3 runs (170 atoms): 35 to 40 s each on one H100.", "HSE06 relaxations and searches for lower states under strain of the perfect supercell, in the DFT code, 2 runs (170 atoms): 53 to 57 s each on one H200.", "HSE06 relaxations and searches for lower states under strain of the perfect supercell, in the DFT code (170 atoms): 91 s on one H100.", "HSE06 relaxations and searches for lower states under strain, in the DFT code, 3 runs (170 atoms): 204 to 248 s each on one H100.", "DD-r²SCAN relaxation and search for lower states of the perfect supercell, in the DFT code (170 atoms): 42 s on one H200.", "DD-r²SCAN relaxation and search for lower states, in the DFT code, 3 runs (170 atoms): 46 to 54 s each on one H100.", "r²SCAN relaxation and search for lower states of the perfect supercell, in the DFT code (170 atoms): 139 s on 8 vCPUs (AMD EPYC).", "r²SCAN relaxation and search for lower states, in the DFT code, 3 runs (170 atoms): 369 to 424 s each on 8 vCPUs (AMD EPYC 9755)."]}